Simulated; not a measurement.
{"series": "Wet etching by H₂PO₄⁻, with 3 further water molecules: Si(OH)₂ in a ring of O and SiH₂", "what_changes": "the ring's size", "about": "These values are gathered from the members' own records, and the series may have further members that aren't given here. A pair of members is compared in the methods that have both. The methods disagree on it if two put it in opposite orders, each by more than any stated margin, and it's otherwise too close to tell if one is within that margin. Signs are counted likewise. A percentage is null where the mean size is within the margin. Agreement between methods doesn't show that they're right.", "quantities": [{"quantity": "the free-energy barrier at 25 °C, in kJ/mol, as the largest rise from the separate reactants, their complex or an intermediate", "methods_and_checks": ["Each cluster is a free molecule, whose name gives the bond that breaks after a dash, or as atoms 1 and 2 of its SMILES, and one step's rate isn't a film's etch rate. The functionals' values are def2-TZVPD single points by PySCF 2.15.1, in SMD water unless another continuum is named, on B3LYP-D4's structures, which a learned potential proposed, and with B3LYP-D4's vibrations. Any CCSD(T) is Psi4 1.11's DLPNO, with MP2's correction to the basis limit and ωB97M-V's solvation. The separate reactants are the cluster alone, and the etchant with its waters, each at 1 mol/L but for water, which is pure. Every method's barrier is along the path whose top is the lowest found by ωB97M-V, though it may start from a minimum beside that path, and every method's highest free energy is on that same path, which needn't be the lowest by the other methods. These calculations missed their check against measurements. ωB97M-V's barriers are 13 kJ/mol (17%) off on average for molecules in water, and order 49 of 53 clearly different pairs rightly, but its differences are about as far off as the measured ones are large. Against films' etch rates it's 27 kJ/mol (30%) off for Si, Ge and their compounds, and 44 (54%) too low for metals' oxides. It orders only 24 of 35 clear pairs of films rightly, and wrongly makes nitride faster than silica in dilute HF, and Ge slower than Si in H₂O₂."], "members": [{"member": "Si(OH)₂–O in the ring Si(OH)₂O(SiH₂O)", "note": "Associative.", "ωB97M-V": 10.3, "PBE0-D3(BJ)": 10.0, "r²SCAN-D4": 9.4, "LC-ωPBE-D3(BJ)": 10.0, "ωB97M-V in C-PCM": 5.5}, {"member": "Si(OH)₂–O in the ring Si(OH)₂O(SiH₂O)₂", "note": "Associative.", "ωB97M-V": 59.5, "PBE0-D3(BJ)": 55.3, "r²SCAN-D4": 50.3, "LC-ωPBE-D3(BJ)": 56.7, "ωB97M-V in C-PCM": 49.1}, {"member": "Si(OH)₂–O in the ring Si(OH)₂O(SiH₂O)₃", "note": "Associative.", "ωB97M-V": 68.5, "PBE0-D3(BJ)": 68.7, "r²SCAN-D4": 64.9, "LC-ωPBE-D3(BJ)": 63.0, "ωB97M-V in C-PCM": 71.6}, {"member": "Si(OH)₂–O in the ring Si(OH)₂O(SiH₂O)₄", "note": "Associative.", "ωB97M-V": 49.8, "PBE0-D3(BJ)": 49.8, "r²SCAN-D4": 42.9, "LC-ωPBE-D3(BJ)": 44.0, "ωB97M-V in C-PCM": 47.1}], "agreement": {"margin": 4.0, "all methods": {"on_each_member's_sign": {"agree": 4, "disagree": 0}, "on_each_pair's_order": {"agree": 5, "disagree": 0, "too_close_to_tell": 1}}, "PBE0-D3(BJ) against ωB97M-V": {"on_each_member's_sign": {"agree": 4, "disagree": 0}, "on_each_pair's_order": {"agree": 6, "disagree": 0}, "mean_difference": -1.08, "mean_absolute_difference_as_percent_of_the_mean_size": 2.5, "mean_absolute_difference_in_changes_between_members_as_percent_of_their_mean_size": 7.3}, "r²SCAN-D4 against ωB97M-V": {"on_each_member's_sign": {"agree": 4, "disagree": 0}, "on_each_pair's_order": {"agree": 6, "disagree": 0}, "mean_difference": -5.15, "mean_absolute_difference_as_percent_of_the_mean_size": 11.0, "mean_absolute_difference_in_changes_between_members_as_percent_of_their_mean_size": 15.3}, "LC-ωPBE-D3(BJ) against ωB97M-V": {"on_each_member's_sign": {"agree": 4, "disagree": 0}, "on_each_pair's_order": {"agree": 6, "disagree": 0}, "mean_difference": -3.6, "mean_absolute_difference_as_percent_of_the_mean_size": 7.7, "mean_absolute_difference_in_changes_between_members_as_percent_of_their_mean_size": 10.4}, "ωB97M-V in C-PCM against ωB97M-V": {"on_each_member's_sign": {"agree": 4, "disagree": 0}, "on_each_pair's_order": {"agree": 5, "disagree": 0, "too_close_to_tell": 1}, "mean_difference": -3.7, "mean_absolute_difference_as_percent_of_the_mean_size": 11.2, "mean_absolute_difference_in_changes_between_members_as_percent_of_their_mean_size": 23.1}}}, {"quantity": "the path's highest free energy above the separate reactants at 25 °C, in kJ/mol", "methods_and_checks": ["Each cluster is a free molecule, whose name gives the bond that breaks after a dash, or as atoms 1 and 2 of its SMILES, and one step's rate isn't a film's etch rate. The functionals' values are def2-TZVPD single points by PySCF 2.15.1, in SMD water unless another continuum is named, on B3LYP-D4's structures, which a learned potential proposed, and with B3LYP-D4's vibrations. Any CCSD(T) is Psi4 1.11's DLPNO, with MP2's correction to the basis limit and ωB97M-V's solvation. The separate reactants are the cluster alone, and the etchant with its waters, each at 1 mol/L but for water, which is pure. Every method's barrier is along the path whose top is the lowest found by ωB97M-V, though it may start from a minimum beside that path, and every method's highest free energy is on that same path, which needn't be the lowest by the other methods. These calculations missed their check against measurements. ωB97M-V's barriers are 13 kJ/mol (17%) off on average for molecules in water, and order 49 of 53 clearly different pairs rightly, but its differences are about as far off as the measured ones are large. Against films' etch rates it's 27 kJ/mol (30%) off for Si, Ge and their compounds, and 44 (54%) too low for metals' oxides. It orders only 24 of 35 clear pairs of films rightly, and wrongly makes nitride faster than silica in dilute HF, and Ge slower than Si in H₂O₂."], "members": [{"member": "Si(OH)₂–O in the ring Si(OH)₂O(SiH₂O)", "ωB97M-V": 5.1, "PBE0-D3(BJ)": 2.8, "r²SCAN-D4": -0.6, "LC-ωPBE-D3(BJ)": 5.1, "ωB97M-V in C-PCM": -3.6}, {"member": "Si(OH)₂–O in the ring Si(OH)₂O(SiH₂O)₂", "ωB97M-V": 59.5, "PBE0-D3(BJ)": 55.3, "r²SCAN-D4": 50.3, "LC-ωPBE-D3(BJ)": 56.7, "ωB97M-V in C-PCM": 49.1}, {"member": "Si(OH)₂–O in the ring Si(OH)₂O(SiH₂O)₃", "ωB97M-V": 68.5, "PBE0-D3(BJ)": 68.7, "r²SCAN-D4": 64.9, "LC-ωPBE-D3(BJ)": 63.0, "ωB97M-V in C-PCM": 71.6}, {"member": "Si(OH)₂–O in the ring Si(OH)₂O(SiH₂O)₄", "ωB97M-V": 49.8, "PBE0-D3(BJ)": 49.8, "r²SCAN-D4": 42.9, "LC-ωPBE-D3(BJ)": 44.0, "ωB97M-V in C-PCM": 47.1}], "agreement": {"margin": 4.0, "all methods": {"on_each_member's_sign": {"agree": 3, "disagree": 0, "too_close_to_tell": 1}, "on_each_pair's_order": {"agree": 5, "disagree": 0, "too_close_to_tell": 1}}, "PBE0-D3(BJ) against ωB97M-V": {"on_each_member's_sign": {"agree": 3, "disagree": 0, "too_close_to_tell": 1}, "on_each_pair's_order": {"agree": 6, "disagree": 0}, "mean_difference": -1.57, "mean_absolute_difference_as_percent_of_the_mean_size": 3.7, "mean_absolute_difference_in_changes_between_members_as_percent_of_their_mean_size": 7.8}, "r²SCAN-D4 against ωB97M-V": {"on_each_member's_sign": {"agree": 3, "disagree": 0, "too_close_to_tell": 1}, "on_each_pair's_order": {"agree": 6, "disagree": 0}, "mean_difference": -6.35, "mean_absolute_difference_as_percent_of_the_mean_size": 13.9, "mean_absolute_difference_in_changes_between_members_as_percent_of_their_mean_size": 9.0}, "LC-ωPBE-D3(BJ) against ωB97M-V": {"on_each_member's_sign": {"agree": 4, "disagree": 0}, "on_each_pair's_order": {"agree": 6, "disagree": 0}, "mean_difference": -3.52, "mean_absolute_difference_as_percent_of_the_mean_size": 7.7, "mean_absolute_difference_in_changes_between_members_as_percent_of_their_mean_size": 10.1}, "ωB97M-V in C-PCM against ωB97M-V": {"on_each_member's_sign": {"agree": 3, "disagree": 0, "too_close_to_tell": 1}, "on_each_pair's_order": {"agree": 5, "disagree": 0, "too_close_to_tell": 1}, "mean_difference": -4.67, "mean_absolute_difference_as_percent_of_the_mean_size": 13.6, "mean_absolute_difference_in_changes_between_members_as_percent_of_their_mean_size": 23.3}}}]}